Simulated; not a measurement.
{"material": "Fm-3m LiI(110) on I-42d CuAlTe₂(110)", "family": "junctions of semiconductors and insulators", "design": {"substrate": "CuAlTe2", "film": "LiI", "fit": 1}, "method": "One abrupt interface between two stoichiometric slabs in vacuum, at 0 K, with the film strained to the substrate. Indices are on the axes of each space group's standard setting. Each crystal was relaxed beforehand in r²SCAN+rVV10 in VASP. The learned potential PET-MAD ranked its faces and endings, and with D3 chose the arrangement, and but for magnetic metals and some other magnets set the film's thinning and inner displacements and each slab's far face, which DFT holds as they are. r²SCAN+rVV10 in our DFT code (PAW, 480 eV, dipole correction) relaxed up to 6 Å on each side of the interface, and the same atoms of each slab alone, for up to three pairs of endings. The values are those of the pair with the highest work of separation less the cost of its two cuts, which is the potential's less what the bare slabs gain in DFT. Band edges are those of the unstrained bulk crystals in HSE06, plus any spin–orbit shift from r²SCAN in VASP, lined up by the atoms' potentials in each slab's middle, and followed to the interface along any field there.", "check_against_measurements": {"summary": "The valence offsets were compared with published measurements on 103 pairs, whatever face was measured, and the conduction offsets on 40, many of them derived from measured gaps. They were 0.91 and 0.93 eV off (root mean square). Half of the valence offsets were within 0.38 eV, but 19 missed by over 1 eV, and the worst by 3.9 eV. Sorted afterwards, those with a face that is said to be made neutral by a partly filled plane, or with a warning of a field, did no better than predicting no change, and those with a gap of over 6 eV were about 1.2 eV off. The work and the dipole are unchecked. About a fifth of the library was added after this comparison: most of its magnets, ordered alloys and semimetals, every crystal of over 24 atoms, and those with Pr, Nd or a noble gas.", "properties": {"valence offset": {"bar": "missed, with a mean error in a change of 0.92 eV, against a bar of 0.35 and 1.76 for predicting no change", "least_change_taken_as_resolved": "0.95 eV"}, "conduction offset": {"bar": "missed, with a mean error in a change of 0.70 eV, against a bar of 0.35 and 1.42 for predicting no change", "least_change_taken_as_resolved": "0.95 eV"}}}, "known_limit": "Our DFT code often warns that a k-mesh, which is shifted off Γ, lacks the crystal's symmetry. For 107 bulk crystals with that warning, the HSE06 gaps were within 0.1 eV of VASP's. Its effect on the slabs is untested.", "warnings": ["Nothing tests how far the two crystals would react in time, or whether this interface could be grown. Other faces, endings or oxygen contents can give very different values."], "substrate": {"formula": "CuAlTe2", "space_group": "I-42d", "lattice_lengths_A": [6.017, 6.017, 11.96], "face": "(110)", "cells_in_the_ending": 1, "outer_planes_before_relaxing": "CuAlTe₂, CuAlTe₂ at 2.2 Å", "on_the_relaxed_bare_face": "each element's outermost atom lies at a depth of 0.0 Å for Te, 1.0 Å for Cu and 1.2 Å for Al", "hse06_gap_eV": 2.11, "r2scan_rvv10_gap_without_spin_orbit_coupling_eV": 1.69, "spin_orbit_coupling_included": true, "bare_ionisation_energy_eV": 5.33, "bare_electron_affinity_eV": 3.22}, "film": {"formula": "LiI", "space_group": "Fm-3m", "lattice_lengths_A": [5.97, 5.97, 5.97], "face": "(110)", "cells_in_the_ending": 1, "outer_planes_before_relaxing": "LiI, LiI at 2.1 Å", "on_the_relaxed_bare_face": "each element's outermost atom lies at a depth of 0.0 Å for I and 0.4 Å for Li", "note": "The lattice lengths are the unstrained crystal's, and the bare levels the strained film's.", "hse06_gap_eV": 4.96, "r2scan_rvv10_gap_without_spin_orbit_coupling_eV": 4.96, "spin_orbit_coupling_included": true, "bare_ionisation_energy_eV": 6.3, "bare_electron_affinity_eV": 1.34}, "fit": "2 cells of LiI(110) on 1 of CuAlTe₂(110), with [1-12] along [1-11], in 50.9 Å² and 72 atoms; the film is strained by +0.8% and +0.2% in the plane and −0.1% along its normal", "values": {"valence_offset_eV": -1.82, "conduction_offset_eV": 1.03, "work_of_separation_J_per_m2": 0.58, "shortest_distance_across_A": 2.69, "interface_dipole_eV": -0.85, "alignment": "straddling (type I), with the lower conduction edge in CuAlTe₂ and the higher valence edge in CuAlTe₂"}, "standard_errors": {}, "definitions": {"valence_offset_eV": "The film's valence edge less the substrate's.", "conduction_offset_eV": "The film's conduction edge less the substrate's.", "work_of_separation_J_per_m2": "The energy to part the interface into two relaxed slabs, with the film still strained.", "shortest_distance_across_A": "The shortest distance between an atom of the substrate and one of the film.", "interface_dipole_eV": "How far joining raises the film's levels against the substrate's, from where a common vacuum level puts them."}, "search": ["the learned potential PET-MAD, with D3's dispersion, relaxed 32 placings, and has a work of separation of 0.60 J/m² for this one", "CuAlTe₂ ends, before relaxing and in one cell of its face, in CuAlTe₂, CuAlTe₂ at 2.2 Å", "LiI ends, before relaxing and in one cell of its face, in LiI, LiI at 2.1 Å"], "other_endings": [], "bonding": "shortest distance across 2.69 Å (I–Al, the film's atom first); contacts within 1.17 times their covalent radii and 0.7 Å of both atoms' shortest: I–Al 2.0 per nm² at 2.69 Å, I–Cu 2.0 per nm² at 2.75 Å, Li–Cu 2.0 per nm² at 2.81 Å, Li–Te 3.9 per nm² at 2.95–2.97 Å", "structure": {"cell_A": [[7.339, 0.0, 0.0], [-2.406, 6.934, 0.0], [0.0, 0.0, 50.4]], "symbols": "Te Cu Al Te Te Cu Al Te Te Cu Al Te Te Cu Al Te Te Cu Al Te Te Cu Al Te Te Cu Al Te Te Cu Al Te Te Cu Al Te Li I Li I Li I Li I Li I Li I Li I Li I Li I Li I Li I Li I Li I Li I Li I Li I Li I Li I", "substrate_atoms": 36, "positions_from_the_learned_potential_A": [[2.34, 6.09, 7.39], [6.93, 0.31, 8.09], [1.87, 3.65, 8.18], [-0.09, 2.57, 7.05], [-1.19, 6.0, 9.56], [-0.84, 3.4, 9.34], [3.65, 0.07, 9.55], [3.84, 2.68, 9.58], [0.06, 2.6, 11.64], [2.49, 3.47, 11.62], [4.92, 6.9, 11.68], [2.44, 6.05, 11.71], [3.66, 2.57, 13.76], [1.26, 6.93, 13.8], [-1.2, 3.47, 13.8], [-1.17, 6.1, 13.84], [2.5, 6.1, 15.89], [-2.41, 6.93, 15.93], [2.47, 3.47, 15.93], [-0.01, 2.57, 15.96], [-1.21, 6.04, 18.02], [-1.2, 3.47, 18.05], [1.26, 6.93, 18.05], [3.71, 2.63, 18.09], [0.05, 2.63, 20.13], [2.48, 3.47, 20.19], [4.93, 6.93, 20.18], [2.46, 6.04, 20.21], [3.72, 2.51, 22.22], [1.27, 6.86, 22.35], [-1.18, 3.48, 22.3], [-1.19, 6.11, 22.35], [2.35, 6.11, 24.52], [7.16, 0.05, 24.34], [2.48, 3.56, 24.25], [0.02, 2.64, 24.47], [5.88, 1.06, 42.92], [-1.43, 6.26, 43.35], [4.68, 4.53, 41.45], [2.24, 6.25, 41.16], [5.88, 1.05, 39.02], [-1.43, 6.24, 39.11], [4.67, 4.51, 37.03], [2.24, 6.25, 37.03], [5.87, 1.05, 34.92], [-1.43, 6.25, 34.92], [4.67, 4.51, 32.81], [2.24, 6.25, 32.81], [5.87, 1.07, 30.8], [-1.43, 6.25, 30.75], [4.7, 4.58, 28.67], [2.24, 6.24, 28.72], [5.91, 0.89, 26.7], [-1.43, 6.23, 26.66], [1.0, 4.52, 42.92], [3.45, 2.79, 43.35], [2.22, 1.06, 41.45], [-0.22, 2.78, 41.16], [1.0, 4.52, 39.02], [3.44, 2.78, 39.11], [2.21, 1.05, 37.03], [-0.23, 2.78, 37.03], [1.0, 4.51, 34.92], [3.44, 2.78, 34.92], [2.21, 1.05, 32.81], [-0.23, 2.78, 32.81], [1.0, 4.5, 30.82], [3.44, 2.77, 30.67], [2.09, 1.02, 28.68], [-0.22, 2.79, 28.63], [0.88, 4.8, 26.69], [3.55, 2.68, 26.51]], "relaxed_positions_A": [[2.34, 6.09, 7.39], [6.93, 0.31, 8.09], [1.87, 3.65, 8.18], [-0.09, 2.57, 7.05], [-1.19, 6.0, 9.56], [-0.84, 3.4, 9.34], [3.65, 0.07, 9.55], [3.84, 2.68, 9.58], [0.06, 2.6, 11.64], [2.49, 3.47, 11.62], [4.92, 6.9, 11.68], [2.44, 6.05, 11.71], [3.66, 2.57, 13.76], [1.26, 6.93, 13.8], [-1.2, 3.47, 13.8], [-1.17, 6.1, 13.84], [2.5, 6.1, 15.89], [-2.41, 6.93, 15.93], [2.47, 3.47, 15.93], [-0.01, 2.57, 15.96], [-1.21, 6.04, 18.02], [-1.2, 3.47, 18.05], [1.26, 6.93, 18.05], [3.71, 2.63, 18.09], [0.04, 2.64, 20.14], [2.48, 3.46, 20.18], [4.93, 6.93, 20.18], [2.46, 6.03, 20.21], [3.71, 2.51, 22.22], [1.27, 6.87, 22.33], [-1.19, 3.48, 22.3], [-1.18, 6.11, 22.34], [2.34, 6.13, 24.52], [7.15, 0.05, 24.28], [2.48, 3.58, 24.23], [0.01, 2.65, 24.47], [5.87, 1.06, 43.0], [-1.43, 6.26, 43.44], [4.68, 4.53, 41.53], [2.24, 6.25, 41.24], [5.87, 1.06, 39.1], [-1.44, 6.25, 39.19], [4.67, 4.52, 37.11], [2.23, 6.25, 37.11], [5.87, 1.05, 35.01], [-1.44, 6.25, 35.01], [4.67, 4.52, 32.9], [2.23, 6.25, 32.9], [5.87, 1.07, 30.81], [-1.44, 6.25, 30.82], [4.69, 4.59, 28.66], [2.23, 6.25, 28.75], [5.91, 0.89, 26.67], [-1.44, 6.25, 26.67], [1.0, 4.52, 43.0], [3.44, 2.79, 43.44], [2.21, 1.06, 41.53], [-0.23, 2.78, 41.24], [1.0, 4.52, 39.1], [3.44, 2.78, 39.19], [2.2, 1.05, 37.11], [-0.23, 2.78, 37.11], [1.0, 4.52, 35.01], [3.44, 2.78, 35.01], [2.2, 1.05, 32.9], [-0.23, 2.78, 32.9], [1.0, 4.5, 30.82], [3.44, 2.78, 30.75], [2.1, 1.01, 28.68], [-0.23, 2.79, 28.68], [0.86, 4.77, 26.68], [3.55, 2.69, 26.53]], "largest_force_eV_per_A": 0.023}, "run_times": ["structure search with the learned potential PET-MAD and D3 (72 atoms): 152 s on 16 vCPUs (AMD EPYC).", "r²SCAN+rVV10 potentials and edges of a bulk crystal in our DFT code, 2 runs (2 to 8 atoms): 4 to 8 s each on 16 vCPUs (AMD EPYC).", "HSE06 band edges of a bulk crystal in our DFT code, 2 runs (2 to 8 atoms): 6 to 17 s each on 16 vCPUs (AMD EPYC).", "r²SCAN+rVV10 relaxation of a slab in our DFT code, 3 runs (36 to 72 atoms): 26 to 103 s each on 16 vCPUs (AMD EPYC, Intel Xeon).", "r²SCAN+rVV10 single point of a slab in our DFT code, 3 runs (36 to 72 atoms): 20 to 74 s each on 16 vCPUs (AMD EPYC)."]}